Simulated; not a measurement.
{"material": "Fm-3m HfO₂(111) on P3₁21 BaZnO₂(0001)", "family": "junctions of semiconductors and insulators", "design": {"substrate": "BaZnO2", "film": "HfO2 Fm-3m", "fit": 1}, "method": "One abrupt interface between two stoichiometric slabs in vacuum, at 0 K, with the film strained to the substrate. Indices are on the axes of each space group's standard setting. Each crystal was relaxed beforehand in r²SCAN+rVV10 in VASP. The learned potential PET-MAD ranked its faces and endings, and with D3 chose the arrangement, and but for magnetic metals and some other magnets set the film's thinning and inner displacements and each slab's far face, which DFT holds as they are. r²SCAN+rVV10 in our DFT code (PAW, 480 eV, dipole correction) relaxed up to 6 Å on each side of the interface, and the same atoms of each slab alone, for up to three pairs of endings. The values are those of the pair with the highest work of separation less the cost of its two cuts, which is the potential's less what the bare slabs gain in DFT. Band edges are those of the unstrained bulk crystals in HSE06, plus any spin–orbit shift from r²SCAN in VASP, lined up by the atoms' potentials in each slab's middle, and followed to the interface along any field there.", "check_against_measurements": {"summary": "The valence offsets were compared with published measurements on 103 pairs, whatever face was measured, and the conduction offsets on 40, many of them derived from measured gaps. They were 0.91 and 0.93 eV off (root mean square). Half of the valence offsets were within 0.38 eV, but 19 missed by over 1 eV, and the worst by 3.9 eV. Sorted afterwards, those with a face that is said to be made neutral by a partly filled plane, or with a warning of a field, did no better than predicting no change, and those with a gap of over 6 eV were about 1.2 eV off. The work and the dipole are unchecked. About a fifth of the library was added after this comparison: most of its magnets, ordered alloys and semimetals, every crystal of over 24 atoms, and those with Pr, Nd or a noble gas.", "properties": {"valence offset": {"bar": "missed, with a mean error in a change of 0.92 eV, against a bar of 0.35 and 1.76 for predicting no change", "least_change_taken_as_resolved": "0.95 eV"}, "conduction offset": {"bar": "missed, with a mean error in a change of 0.70 eV, against a bar of 0.35 and 1.42 for predicting no change", "least_change_taken_as_resolved": "0.95 eV"}}}, "known_limit": "Our DFT code often warns that a k-mesh, which is shifted off Γ, lacks the crystal's symmetry. For 107 bulk crystals with that warning, the HSE06 gaps were within 0.1 eV of VASP's. Its effect on the slabs is untested.", "warnings": ["Nothing tests how far the two crystals would react in time, or whether this interface could be grown. Other faces, endings or oxygen contents can give very different values."], "caution": "Some of these results are doubtful; see the notes after them.", "substrate": {"formula": "BaZnO2", "space_group": "P3_121", "lattice_lengths_A": [5.863, 5.863, 6.701], "face": "(0001)", "cells_in_the_ending": 2, "outer_planes_before_relaxing": "O, Zn₂ at 0.8 Å, Ba₂O₂ at 1.8 Å, O₂ at 2.2 Å", "on_the_relaxed_bare_face": "each element's outermost atom lies at a depth of 0.0 Å for O, 0.2 Å for Zn and 0.7 Å for Ba", "hse06_gap_eV": 3.98, "r2scan_rvv10_gap_without_spin_orbit_coupling_eV": 2.82, "spin_orbit_coupling_included": true, "bare_ionisation_energy_eV": 5.78, "bare_electron_affinity_eV": 1.8}, "film": {"formula": "HfO2", "space_group": "Fm-3m", "lattice_lengths_A": [5.038, 5.038, 5.038], "face": "(111)", "cells_in_the_ending": 1, "outer_planes_before_relaxing": "O, Hf at 0.7 Å, O at 1.5 Å, O at 2.9 Å", "on_the_relaxed_bare_face": "each element's outermost atom lies at a depth of 0.0 Å for O and 0.9 Å for Hf", "note": "The lattice lengths are the unstrained crystal's, and the bare levels the strained film's.", "hse06_gap_eV": 5.43, "r2scan_rvv10_gap_without_spin_orbit_coupling_eV": 4.29, "spin_orbit_coupling_included": true, "bare_ionisation_energy_eV": 8.13, "bare_electron_affinity_eV": 2.7}, "fit": "6 cells of HfO₂(111) on 2 of BaZnO₂(0001), with [1-21] along [11-20], in 59.5 Å² and 198 atoms; the film is strained by −5.0% and −5.0% in the plane and +6.6% along its normal", "values": {"valence_offset_eV": -1.98, "conduction_offset_eV": -0.53, "work_of_separation_J_per_m2": 1.45, "shortest_distance_across_A": 1.89, "interface_dipole_eV": 0.36, "alignment": "staggered (type II), with the lower conduction edge in HfO₂ and the higher valence edge in BaZnO₂"}, "standard_errors": {}, "definitions": {"valence_offset_eV": "The film's valence edge less the substrate's.", "conduction_offset_eV": "The film's conduction edge less the substrate's.", "work_of_separation_J_per_m2": "The energy to part the interface into two relaxed slabs, with the film still strained.", "shortest_distance_across_A": "The shortest distance between an atom of the substrate and one of the film.", "interface_dipole_eV": "How far joining raises the film's levels against the substrate's, from where a common vacuum level puts them."}, "search": ["the learned potential PET-MAD, with D3's dispersion, relaxed 48 placings of 3 pairs of endings, and has a work of separation of 1.59 J/m² for this one", "BaZnO₂(0001) is made neutral by a partly filled outer plane, and ends, before relaxing and in 2 cells of its face, in O, Zn₂ at 0.8 Å, Ba₂O₂ at 1.8 Å, O₂ at 2.2 Å", "HfO₂ ends, before relaxing and in one cell of its face, in O, Hf at 0.7 Å, O at 1.5 Å, O at 2.9 Å"], "other_endings": ["in the same DFT with BaZnO₂ ending in BaO₂, Zn₂ at 1.1 Å, Ba₂O₂ at 2.1 Å, O₂ at 2.5 Å, which ranks 0.22 J/m² behind: valence offset −0.77 eV, conduction offset +0.68 eV, dipole +2.01 eV and work of separation 1.15 J/m², with a bare ionisation energy of 5.34 eV for BaZnO₂ and Hf–O nearest across (its joined cell's furthest atom, of Ba, moved 1.47 Å; less sure, for a rearranged joined cell)", "in the same DFT with BaZnO₂ ending in Ba₂O, O₂ at 0.6 Å, Zn₂ at 1.4 Å, Ba₂O₂ at 2.4 Å, which ranks 0.29 J/m² behind: valence offset −1.55 eV, conduction offset −0.10 eV, dipole +2.23 eV and work of separation 1.16 J/m², with a bare ionisation energy of 4.35 eV for BaZnO₂ and Hf–O nearest across (its joined cell's furthest atom, of O, moved 1.33 Å; less sure, for a rearranged joined cell)"], "bonding": "shortest distance across 1.89 Å (Hf–O, the film's atom first); contacts within 1.17 times their covalent radii and 0.7 Å of both atoms' shortest: Hf–O 1.7 per nm² at 1.89 Å, O–Zn 3.4 per nm² at 1.93–2.05 Å, O–Ba 3.4 per nm² at 2.95–3.04 Å", "structure": {"cell_A": [[5.863, 0.0, 0.0], [0.0, 10.155, 0.0], [0.0, 0.0, 56.0]], "symbols": "O Ba Ba O O Zn Zn O O Ba Ba O O Zn Zn O O Ba Ba O O Zn Zn O O Ba Ba O O Zn Zn O O Ba Ba O O Zn Zn O O Ba Ba O O Zn Zn O O Ba Ba O O Zn Zn O O Ba Ba O O Zn Zn O O Ba Ba O O Zn Zn O O Hf O O Hf O O Hf O O Hf O O Hf O O Hf O O Hf O O Hf O O Hf O O Hf O O Hf O O Hf O O Hf O O Hf O O Hf O O Hf O O Hf O O Hf O O Hf O O Hf O O Hf O O Hf O O Hf O O Hf O O Hf O O Hf O O Hf O O Hf O O Hf O O Hf O O Hf O O Hf O O Hf O O Hf O O Hf O O Hf O O Hf O O Hf O O Hf O O Hf O O Hf O O Hf O", "substrate_atoms": 72, "positions_from_the_learned_potential_A": [[0.48, 2.33, 7.32], [1.73, 0.1, 7.47], [5.31, 4.64, 7.24], [3.47, 3.7, 8.31], [0.63, 8.07, 7.85], [4.93, 8.24, 8.78], [1.76, 3.04, 8.57], [3.65, 9.53, 9.16], [0.68, 4.42, 9.47], [4.81, 1.91, 9.61], [1.96, 6.72, 9.69], [1.62, 1.46, 9.89], [4.55, 6.75, 10.0], [2.48, 10.13, 10.74], [5.26, 5.14, 10.78], [1.67, 8.64, 11.62], [4.51, 3.64, 11.71], [4.89, 8.45, 12.0], [1.89, 3.33, 11.86], [3.77, 0.65, 12.13], [0.81, 5.74, 12.16], [4.65, 2.1, 13.01], [1.72, 7.18, 13.01], [3.44, 7.22, 13.85], [0.51, 2.15, 13.85], [2.03, 0.0, 14.13], [4.96, 5.08, 14.13], [3.44, 2.93, 14.41], [0.51, 8.01, 14.41], [4.65, 8.05, 15.25], [1.72, 2.97, 15.25], [3.75, 9.52, 16.08], [0.82, 4.44, 16.08], [4.85, 1.76, 16.36], [1.92, 6.83, 16.36], [1.6, 1.51, 16.64], [4.54, 6.59, 16.64], [2.43, 0.0, 17.48], [5.36, 5.08, 17.48], [1.6, 8.64, 18.32], [4.54, 3.56, 18.32], [4.85, 8.4, 18.6], [1.92, 3.32, 18.6], [3.75, 0.63, 18.88], [0.82, 5.71, 18.88], [4.65, 2.1, 19.71], [1.72, 7.18, 19.71], [3.44, 7.22, 20.55], [0.51, 2.15, 20.55], [2.03, 0.0, 20.83], [4.96, 5.08, 20.83], [3.44, 2.93, 21.11], [0.51, 8.01, 21.11], [4.65, 8.04, 21.97], [1.73, 2.95, 21.98], [3.82, 9.58, 22.71], [0.73, 4.34, 22.79], [4.89, 1.83, 23.06], [1.93, 6.71, 22.98], [1.64, 1.51, 23.39], [4.56, 6.54, 23.28], [2.53, 0.03, 24.22], [5.29, 5.21, 24.44], [1.76, 8.59, 24.89], [4.62, 3.55, 25.14], [5.06, 8.59, 25.19], [1.91, 3.44, 25.35], [3.94, 0.73, 25.43], [1.09, 5.72, 25.3], [4.67, 2.13, 26.36], [2.03, 7.14, 26.1], [3.89, 6.82, 26.53], [0.12, 0.18, 48.76], [4.03, 0.18, 47.86], [5.0, 1.88, 47.05], [4.03, 0.18, 45.61], [5.0, 1.88, 44.79], [0.12, 0.18, 43.98], [5.0, 1.88, 42.48], [0.12, 0.18, 41.67], [4.03, 0.18, 40.86], [0.12, 0.18, 39.38], [4.03, 0.18, 38.57], [5.0, 1.88, 37.76], [4.03, 0.18, 36.28], [5.0, 1.88, 35.47], [0.12, 0.18, 34.66], [5.04, 1.87, 32.94], [0.14, 0.16, 32.22], [3.9, 0.03, 31.42], [0.07, 0.2, 30.05], [4.03, 0.06, 29.2], [5.14, 1.94, 28.18], [0.12, 3.57, 48.76], [4.03, 3.57, 47.86], [5.0, 5.26, 47.05], [4.03, 3.57, 45.61], [5.0, 5.26, 44.79], [0.12, 3.57, 43.98], [5.0, 5.26, 42.48], [0.12, 3.57, 41.67], [4.03, 3.57, 40.86], [0.12, 3.57, 39.38], [4.03, 3.57, 38.57], [5.0, 5.26, 37.76], [4.03, 3.57, 36.28], [5.0, 5.26, 35.47], [0.12, 3.57, 34.66], [5.11, 5.24, 33.08], [0.15, 3.59, 32.25], [3.91, 3.72, 31.43], [0.12, 3.56, 30.09], [4.07, 3.67, 29.26], [5.22, 5.04, 28.17], [3.05, 1.88, 48.76], [1.09, 1.87, 47.86], [2.07, 3.57, 47.05], [1.1, 1.88, 45.61], [2.07, 3.57, 44.79], [3.05, 1.88, 43.98], [2.07, 3.57, 42.48], [3.05, 1.88, 41.67], [1.1, 1.88, 40.86], [3.05, 1.88, 39.38], [1.1, 1.88, 38.57], [2.07, 3.57, 37.76], [1.1, 1.88, 36.28], [2.07, 3.57, 35.47], [3.05, 1.88, 34.66], [2.04, 3.53, 33.13], [3.07, 1.86, 32.24], [1.19, 1.86, 31.4], [3.22, 1.87, 29.98], [1.18, 1.87, 29.27], [2.08, 3.49, 28.28], [0.12, 6.95, 48.76], [4.03, 6.95, 47.86], [5.0, 8.65, 47.05], [4.03, 6.95, 45.61], [5.0, 8.64, 44.79], [0.12, 6.95, 43.98], [5.0, 8.65, 42.48], [0.12, 6.95, 41.67], [4.03, 6.95, 40.86], [0.12, 6.95, 39.38], [4.03, 6.95, 38.57], [5.0, 8.65, 37.76], [4.03, 6.95, 36.28], [5.0, 8.65, 35.47], [0.12, 6.95, 34.66], [5.11, 8.67, 33.08], [0.08, 6.95, 32.12], [3.93, 6.95, 31.69], [5.84, 6.96, 29.95], [4.12, 6.9, 28.42], [5.23, 8.83, 28.07], [3.05, 5.26, 48.76], [1.09, 5.26, 47.86], [2.07, 6.95, 47.05], [1.1, 5.26, 45.61], [2.07, 6.95, 44.79], [3.05, 5.26, 43.98], [2.07, 6.95, 42.48], [3.05, 5.26, 41.67], [1.1, 5.26, 40.86], [3.05, 5.26, 39.38], [1.1, 5.26, 38.57], [2.07, 6.95, 37.76], [1.1, 5.26, 36.28], [2.07, 6.95, 35.47], [3.05, 5.26, 34.66], [1.96, 6.96, 33.21], [3.06, 5.31, 32.52], [1.26, 5.3, 31.38], [3.15, 5.45, 29.57], [1.11, 5.29, 29.2], [1.7, 6.98, 28.08], [3.05, 8.65, 48.76], [1.09, 8.64, 47.86], [2.07, 0.18, 47.05], [1.1, 8.65, 45.61], [2.07, 0.18, 44.79], [3.05, 8.65, 43.98], [2.07, 0.18, 42.48], [3.05, 8.65, 41.67], [1.1, 8.65, 40.86], [3.05, 8.65, 39.38], [1.1, 8.65, 38.57], [2.07, 0.18, 37.76], [1.1, 8.65, 36.28], [2.07, 0.18, 35.47], [3.05, 8.65, 34.66], [2.04, 0.21, 33.14], [3.06, 8.6, 32.52], [1.26, 8.62, 31.37], [3.18, 8.44, 29.56], [1.13, 8.64, 29.2], [2.06, 0.25, 28.35]], "relaxed_positions_A": [[0.48, 2.33, 7.32], [1.73, 0.1, 7.47], [5.31, 4.64, 7.24], [3.47, 3.7, 8.31], [0.63, 8.07, 7.85], [4.93, 8.24, 8.78], [1.76, 3.04, 8.57], [3.65, 9.53, 9.16], [0.68, 4.42, 9.47], [4.81, 1.91, 9.61], [1.96, 6.72, 9.69], [1.62, 1.46, 9.89], [4.55, 6.75, 10.0], [2.48, 10.13, 10.74], [5.26, 5.14, 10.78], [1.67, 8.64, 11.62], [4.51, 3.64, 11.71], [4.89, 8.45, 12.0], [1.89, 3.33, 11.86], [3.77, 0.65, 12.13], [0.81, 5.74, 12.16], [4.65, 2.1, 13.01], [1.72, 7.18, 13.01], [3.44, 7.22, 13.85], [0.51, 2.15, 13.85], [2.03, 0.0, 14.13], [4.96, 5.08, 14.13], [3.44, 2.93, 14.41], [0.51, 8.01, 14.41], [4.65, 8.05, 15.25], [1.72, 2.97, 15.25], [3.75, 9.52, 16.08], [0.82, 4.44, 16.08], [4.85, 1.76, 16.36], [1.92, 6.83, 16.36], [1.6, 1.51, 16.64], [4.54, 6.59, 16.64], [2.43, 0.0, 17.48], [5.36, 5.08, 17.48], [1.6, 8.64, 18.32], [4.54, 3.56, 18.32], [4.85, 8.4, 18.6], [1.92, 3.32, 18.6], [3.75, 0.63, 18.88], [0.82, 5.71, 18.88], [4.65, 2.1, 19.71], [1.72, 7.18, 19.71], [3.44, 7.22, 20.55], [0.51, 2.15, 20.55], [2.03, 0.0, 20.83], [4.96, 5.08, 20.83], [3.44, 2.93, 21.11], [0.51, 8.01, 21.11], [4.64, 8.05, 21.94], [1.73, 2.97, 21.96], [3.82, 9.57, 22.77], [0.75, 4.34, 22.83], [4.88, 1.81, 23.02], [1.93, 6.73, 22.96], [1.65, 1.53, 23.4], [4.55, 6.56, 23.29], [2.51, 0.04, 24.25], [5.31, 5.19, 24.38], [1.73, 8.59, 24.91], [4.61, 3.54, 25.11], [5.04, 8.56, 25.16], [1.91, 3.44, 25.28], [3.88, 0.67, 25.55], [1.05, 5.72, 25.34], [4.68, 2.13, 26.32], [2.02, 7.13, 26.1], [3.86, 6.81, 26.58], [0.1, 0.18, 48.79], [4.01, 0.18, 47.9], [4.99, 1.87, 47.08], [4.01, 0.18, 45.64], [4.99, 1.87, 44.82], [0.1, 0.18, 44.01], [4.99, 1.87, 42.52], [0.1, 0.18, 41.7], [4.01, 0.18, 40.89], [0.1, 0.18, 39.41], [4.01, 0.18, 38.6], [4.99, 1.87, 37.79], [4.01, 0.18, 36.31], [4.99, 1.87, 35.5], [0.1, 0.18, 34.69], [5.03, 1.87, 32.98], [0.12, 0.16, 32.22], [3.89, 0.03, 31.46], [0.04, 0.2, 30.08], [4.03, 0.06, 29.15], [5.14, 1.94, 28.19], [0.1, 3.57, 48.79], [4.01, 3.56, 47.9], [4.99, 5.26, 47.08], [4.01, 3.57, 45.64], [4.99, 5.26, 44.82], [0.1, 3.57, 44.01], [4.99, 5.26, 42.52], [0.1, 3.57, 41.7], [4.01, 3.57, 40.89], [0.1, 3.57, 39.41], [4.01, 3.57, 38.6], [4.99, 5.26, 37.79], [4.01, 3.57, 36.31], [4.99, 5.26, 35.5], [0.1, 3.57, 34.69], [5.09, 5.24, 33.12], [0.14, 3.59, 32.26], [3.9, 3.71, 31.46], [0.1, 3.56, 30.13], [4.05, 3.68, 29.26], [5.21, 5.04, 28.2], [3.03, 1.87, 48.79], [1.08, 1.87, 47.9], [2.06, 3.57, 47.08], [1.08, 1.87, 45.64], [2.06, 3.57, 44.82], [3.03, 1.87, 44.01], [2.06, 3.57, 42.52], [3.03, 1.87, 41.7], [1.08, 1.87, 40.89], [3.03, 1.87, 39.41], [1.08, 1.87, 38.6], [2.06, 3.57, 37.79], [1.08, 1.87, 36.31], [2.06, 3.57, 35.5], [3.03, 1.87, 34.69], [2.02, 3.53, 33.17], [3.07, 1.86, 32.23], [1.19, 1.86, 31.42], [3.22, 1.87, 30.0], [1.16, 1.88, 29.27], [2.06, 3.5, 28.31], [0.1, 6.95, 48.79], [4.01, 6.95, 47.9], [4.99, 8.64, 47.08], [4.01, 6.95, 45.64], [4.99, 8.64, 44.82], [0.1, 6.95, 44.01], [4.99, 8.64, 42.52], [0.1, 6.95, 41.7], [4.01, 6.95, 40.89], [0.1, 6.95, 39.41], [4.01, 6.95, 38.6], [4.99, 8.64, 37.79], [4.01, 6.95, 36.31], [4.99, 8.64, 35.5], [0.1, 6.95, 34.69], [5.1, 8.67, 33.12], [0.07, 6.95, 32.13], [3.92, 6.95, 31.71], [5.83, 6.96, 29.99], [4.11, 6.91, 28.46], [5.22, 8.82, 28.09], [3.03, 5.26, 48.79], [1.08, 5.26, 47.9], [2.06, 6.95, 47.08], [1.08, 5.26, 45.64], [2.06, 6.95, 44.82], [3.03, 5.26, 44.01], [2.06, 6.95, 42.52], [3.03, 5.26, 41.7], [1.08, 5.26, 40.89], [3.03, 5.26, 39.41], [1.08, 5.26, 38.6], [2.06, 6.95, 37.79], [1.08, 5.26, 36.31], [2.06, 6.95, 35.5], [3.03, 5.26, 34.69], [1.94, 6.96, 33.24], [3.04, 5.3, 32.53], [1.25, 5.3, 31.41], [3.14, 5.44, 29.62], [1.11, 5.29, 29.21], [1.69, 6.98, 28.12], [3.03, 8.64, 48.79], [1.08, 8.64, 47.9], [2.06, 0.18, 47.08], [1.08, 8.64, 45.64], [2.06, 0.18, 44.82], [3.03, 8.64, 44.01], [2.06, 0.18, 42.52], [3.03, 8.64, 41.7], [1.08, 8.64, 40.89], [3.03, 8.64, 39.41], [1.08, 8.64, 38.6], [2.06, 0.18, 37.79], [1.08, 8.64, 36.31], [2.06, 0.18, 35.5], [3.03, 8.64, 34.69], [2.02, 0.21, 33.18], [3.05, 8.61, 32.53], [1.25, 8.63, 31.4], [3.18, 8.46, 29.59], [1.12, 8.64, 29.22], [2.03, 0.24, 28.38]], "largest_force_eV_per_A": 0.044}, "notes_on_the_results": {"warnings": ["BaZnO₂'s bare levels, and so the dipole, are those of its partly filled plane, and may be far from a real surface's. So may the line-up, where the crystals hardly bond.", "In the slab of HfO₂, the elements' potentials have shifted from the bulk's by amounts that differ by 0.41 eV, and their mean places its edges.", "Alone, the slab of BaZnO₂ has rearranged, moving an atom of O by 2.4 Å. Its bare levels are that slab's, and the work is measured against it."]}, "run_times": ["structure search with the learned potential PET-MAD and D3 (198 atoms): 721 s on 16 vCPUs (AMD EPYC).", "r²SCAN+rVV10 potentials and edges of a bulk crystal in our DFT code, 2 runs (3 to 12 atoms): 7 to 10 s each on 16 vCPUs (Intel Xeon).", "HSE06 band edges of a bulk crystal in our DFT code, 2 runs (3 to 12 atoms): 8 to 13 s each on 16 vCPUs (AMD EPYC, Intel Xeon).", "r²SCAN+rVV10 relaxation of a slab in our DFT code, 7 runs (72 to 198 atoms): 77 to 2,084 s each on 16 vCPUs (AMD EPYC, Intel Xeon).", "r²SCAN+rVV10 single point of a slab in our DFT code, 7 runs (72 to 198 atoms): 36 to 314 s each on 16 vCPUs (AMD EPYC, Intel Xeon)."]}